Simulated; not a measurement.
{"series": "Adsorption of OHx on bare anatase TiO₂(001)", "what_changes": "the number of H", "about": "These values are gathered from the members' own records, and the series may have further members that aren't given here. A pair of members is compared in the methods that have both. The methods disagree on it if two put it in opposite orders, each by more than any stated margin, and it's otherwise too close to tell if one is within that margin. Signs are counted likewise. A percentage is null where the mean size is within the margin. Agreement between methods doesn't show that they're right.", "quantities": [{"quantity": "adsorption energy, in eV", "methods_and_checks": ["Plane-wave PAW DFT, with one adsorbate in a periodic slab's cell. A learned potential proposed the poses, r²SCAN+rVV10 relaxed the best, and the other functionals took its lowest structure, which they relaxed again on metals and left as it was elsewhere, so another form may be lower in them. Each value is for the lowest structure found in which the adsorbate stays whole, counted from the clean slab and the free adsorbate, and is negative for binding. A member that reacted in every start, or in effect in its lowest structure, is missing. Reactions weren't searched for and no barrier was calculated, so a member with no remark on a lower product may be only metastable too. Members can also differ in their cell, as each one's coverage shows, and unlike surfaces in their slab's thickness and in how fully they're ended."], "members": [{"member": "O", "note": "0.8 per nm²; O bonded to the surface's Ti at 1.82 Å, with 1 Ti–O bond of the slab opened; counted from a metastable form of the clean slab; its class is unchecked against measurements", "r²SCAN+rVV10": -2.98, "rev-vdW-DF2": -3.28, "RPBE-D3": -2.81, "HSE06-D3": -2.8, "ωB97M-V": -2.63}, {"member": "OH", "note": "0.8 per nm²; O bonded to the surface's Ti at 1.74 Å, hydrogen-bonded, with 1 Ti–O bond of the slab opened; counted from a metastable form of the clean slab; its class is unchecked against measurements", "r²SCAN+rVV10": -2.43, "rev-vdW-DF2": -2.32, "RPBE-D3": -2.08, "HSE06-D3": -2.45, "ωB97M-V": -2.22}, {"member": "H2O", "note": "0.8 per nm²; O bonded to the surface's Ti at 2.17 Å, hydrogen-bonded, with 1 Ti–O bond of the slab opened; counted from a metastable form of the clean slab; the search also met a lower product of a reaction, at -2.11 eV in r²SCAN+rVV10", "r²SCAN+rVV10": -0.85, "rev-vdW-DF2": -0.73, "RPBE-D3": -0.71, "HSE06-D3": -0.89, "ωB97M-V": -0.81}], "agreement": {"margin": 0.05, "all methods": {"on_each_member's_sign": {"agree": 3, "disagree": 0}, "on_each_pair's_order": {"agree": 3, "disagree": 0}}, "rev-vdW-DF2 against r²SCAN+rVV10": {"on_each_member's_sign": {"agree": 3, "disagree": 0}, "on_each_pair's_order": {"agree": 3, "disagree": 0}, "mean_difference": -0.0233, "mean_absolute_difference_as_percent_of_the_mean_size": 8.5, "mean_absolute_difference_in_changes_between_members_as_percent_of_their_mean_size": 19.7}, "RPBE-D3 against r²SCAN+rVV10": {"on_each_member's_sign": {"agree": 3, "disagree": 0}, "on_each_pair's_order": {"agree": 3, "disagree": 0}, "mean_difference": 0.22, "mean_absolute_difference_as_percent_of_the_mean_size": 10.5, "mean_absolute_difference_in_changes_between_members_as_percent_of_their_mean_size": 9.9}, "HSE06-D3 against r²SCAN+rVV10": {"on_each_member's_sign": {"agree": 3, "disagree": 0}, "on_each_pair's_order": {"agree": 3, "disagree": 0}, "mean_difference": 0.04, "mean_absolute_difference_as_percent_of_the_mean_size": 3.8, "mean_absolute_difference_in_changes_between_members_as_percent_of_their_mean_size": 10.3}, "ωB97M-V against r²SCAN+rVV10": {"on_each_member's_sign": {"agree": 3, "disagree": 0}, "on_each_pair's_order": {"agree": 3, "disagree": 0}, "mean_difference": 0.2, "mean_absolute_difference_as_percent_of_the_mean_size": 9.6, "mean_absolute_difference_in_changes_between_members_as_percent_of_their_mean_size": 14.6}}}]}